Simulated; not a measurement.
{"formula": "K2NaLuP2", "space_group": "Ibam", "property": "orbital make-up of the electronic states", "method": {"name": "r²SCAN+rVV10, with Löwdin's projections of the states", "program": "our DFT code", "known_error": "In our tests on 61 crystals, our DFT code and VASP agreed within 0.05 eV on a centre and 1 point on a share nine times in ten, but another choice of orbitals often changes a share by 10 to 60% of itself, and typically moves a centre by 0.1 eV, or by 0.3 for an early metal's d and 0.7 for a metal's p."}, "notes": ["Our DFT code projects the states on free atoms' orbitals, made orthogonal by Löwdin's method, and our own script averages over energy, so counts and shares are approximate.", "A shell's centre is the mean energy of the middle 80% of its filled states, over all its element's atoms, and its marks are the means around their 10% and 90% points. Its count includes its share of the bonds, so a formally empty shell has one too.", "Energies are from the valence-band top, and states are counted down to −12 eV, or −17 for K 3p, Lu 5d and P 3p. A shell may have gaps between its marks, so its centre is a mean and needn't be a level. Weight in a distant band can pull a mark far out, and the centre too.", "The shares of the highest filled and the lowest empty state are means over any states that are degenerate with them. Those within 0.3 eV can differ, since a flatter band nearby can outweigh that state.", "The rest of the states lies in shells that aren't named, such as most elements' outer s, or in no orbital, as between the atoms. At the lowest empty state it is so large that the named shells are a poor description. Most metals' empty p shells aren't projected on, so their neighbours' counts and shares take in part of that weight.", "The d shell of Lu is wide enough to take in part of the neighbours' states, so its weight in the filled states can be too high.", "r²SCAN puts Lu's filled 4f levels too high, so their centre is too shallow.", "These states are calculated without spin–orbit coupling, which would split Lu 4f.", "The remaining notes are on the crystal's structure and ground state.", "The gap in r²SCAN+rVV10 is typically 20 to 30% too narrow, by our tests."], "structure": {"cell": {"a": 6.813, "b": 14.737, "c": 6.783}, "sites": [["K", "8j", 0.2081, 0.1827, 0], ["Na", "4a", 0, 0, 0.25], ["Lu", "4b", 0.5, 0, 0.25], ["P", "8j", 0.22, 0.4032, 0]], "relaxed_in": "r²SCAN+rVV10", "starting_structure": "a guess, made by putting other elements into another crystal's structure, and relaxing or resizing it with learned potentials"}, "values": {"filled_shells": {"K 3p": {"electrons_per_atom": 6.0, "centre_eV": -14.51, "lower_mark_eV": -14.6, "upper_mark_eV": -14.4}, "Lu 5d": {"electrons_per_atom": 2.1, "centre_eV": null, "lower_mark_eV": null, "upper_mark_eV": -0.7}, "Lu 4f": {"electrons_per_atom": 14.0, "centre_eV": -3.99, "lower_mark_eV": -4.0, "upper_mark_eV": -3.9}, "P 3p": {"electrons_per_atom": 4.4, "centre_eV": -1.14, "lower_mark_eV": -2.2, "upper_mark_eV": -0.6}}, "shares_within_0.3_eV_of_the_valence_band_top_percent": {"P 3p": 91, "Lu 5d": 3, "Lu 4f": 1, "the rest": 5}, "shares_within_0.3_eV_of_the_conduction_band_bottom_percent": {"Lu 5d": 58, "P 3p": 5, "the rest": 37}, "shares_of_the_highest_filled_state_percent": {"P 3p": 96, "Lu 4f": 1, "the rest": 4}, "shares_of_the_lowest_empty_state_percent": {"Lu 5d": 59, "P 3p": 1, "the rest": 40}}, "ground_state": {"method": "r²SCAN+rVV10", "program": "our DFT code", "energy_above_hull_meV_per_atom": 1, "magnetic_order": "none"}, "notes_on_the_results": {"notes": ["Part of Lu 5d lies far down, among the s bands, which pull its lower mark down to −8.6 eV, and can pull its centre too, which comes out at −2.13 eV, so neither is given as a value.", "The highest energy at which K 3p holds most of the states is −14.42 eV, and the next band begins 5.10 eV above that."]}, "run_times": {"this_property": ["Our DFT code, r²SCAN+rVV10 single point with density of states (12 atoms, 4×4×4 k-mesh, 9×9×9 k-mesh for the density of states): 46 s on 16 vCPUs (Intel Xeon)."]}}